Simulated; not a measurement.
{"reaction": "Rh(acac)3 + CH3 → Rh(CH3C(O)CHC(CH2)O)(acac)2 + CH4", "what": "Abstraction in the gas: CH3 takes H from C.", "abbreviations": {"acac": "acetylacetonate, C5H7O2"}, "about": "One reaction of two uncharged molecules in the gas. The first is a precursor for atomic layer or chemical vapour deposition, a fragment of one or the product of its earlier exchanges, and the other a co-reactant, etchant, by-product or radical that it may meet. Such reactions run where doses overlap, and are only analogues of those on a surface. The reaction was listed by rule, so the same pair may react faster in another way, and its molecules may never have been made. Each is taken as a monomer, though some, such as BH3 and many of Al's, dimerise. Formulas show which atoms are joined, and no multiple bonds.", "method": {"program": "PySCF 2.15.1, in Gaussian basis sets with density fitting. Elements beyond Kr have scalar-relativistic core potentials, and lighter ones no relativity.", "search": "The learned potential OrbMol-v2 searched each molecule's shapes, conformers and spins. It sought the path from random guesses with the bonds half made, and by drawing the free molecules together, and followed each saddle down on both sides. Isomers of one complex are taken to interconvert freely.", "structures": "The lowest few forms of each molecule and the lowest path's saddles were relaxed in ωB97X-D3(BJ), in def2-TZVP with def2-SVP on C and H. So were that path's intermediates, and the reactants' complex and the deepest one where the potential binds them by over 34 kJ/mol, in one whole spin. That functional also gave the harmonic vibrations (by finite differences), the dipoles, the Mayer bond orders and the Hirshfeld charges, whose free atoms are spherical, spin-restricted Hartree–Fock ones.", "energies": "Single points on those structures in def2-TZVPD, with no counterpoise correction. ωB97M-V is the main method, and each molecule has the spin that is lowest in it. Open shells are unrestricted, and so is a singlet saddle, pair's complex or molecule with a partly filled d shell, where ωB97X-D3(BJ) finds that lower. Those states were tested for stability only in that functional, from which the others start. The d⁰ molecules of Cr, Ru and Os were tested too, unless a doubt says otherwise, but are taken as open shells only where all four functionals prefer that by 8 kJ/mol or more, since exact exchange favours it. Other singlet molecules are restricted and untested. r²SCAN has no exact exchange, and usually puts barriers too low. Spin–orbit coupling is left out, but for the levels of free O, OH and halogen atoms, which are from separate first-order PBE0 runs in our DFT code.", "thermal_terms": "Ideal gases at 1 bar, of rigid rotors with unscaled harmonic vibrations, each in one conformer. The entropy of modes under about 100 cm⁻¹ is damped by Grimme's formula. All the methods share these terms.", "rates": "Transition-state theory from the free reactants over each saddle, with Eckart's tunnelling. That is in series with their meeting, as hard spheres 5 Å across, and with the products' parting, by detailed balance with such a meeting (or for a single product, with its falling apart at kT/h). They're forward rates, in the limit of high pressure, with any complex in a steady state. An error of 10 kJ/mol changes one eightfold at 300 °C. The shared entropies' error can be tenfold too, and isn't in the spread."}, "known_errors": ["Against measurements on small molecules, ωB97M-V missed three of our five marks. Its reaction enthalpies are off by 7 kJ/mol on average (8%) in 27 cases with no transition metal, which passed, and by 20 (24%) in 14 with one, which missed. Its 16 rates of abstraction are off threefold on average, which passed. Its 12 other rates are off twentyfold, and their changes between like cases by 106%, which missed. The worst are its only two of transition metals: Ti(NMe2)4 with NH3 is ten million times too slow, for no known reason, and Fe(CO)4 with H2, which changes spin, 20,000 times too fast. Its 20 activation energies are off by 7 kJ/mol (42%), which missed. In that order CCSD(T), which lacks that Ti case, is off by 6%, 16%, elevenfold, eightfold and 21%. Four more cases have no calculated rate. Nearly all the rates are of silanes and germanes, and none is of Mo, W, Ru, Rh or Ir, nor of an exchange between centres, a silylation, an addition to an oxo or a transfer of O.", "In 47 random cases with a rate, most of them small, a separate search from other random starts gave one over ten times higher in 1 (2%), by 300,000 times, and over ten times lower in 2.", "DFT refines only the potential's lowest saddle for a stage, unless that fails. "], "molecules": {"Rh(acac)3": {"spin": "singlet", "reacting_bonds": ["C–H 1.10 Å, order 0.96"], "charges_e": ["Rh +0.56", "C -0.11"], "dipole_D": 0.01, "symmetry_number": 6}, "CH3": {"spin": "doublet", "dipole_D": 0.0, "symmetry_number": 6}, "Rh(CH3C(O)CHC(CH2)O)(acac)2": {"spin": "doublet", "charges_e": ["Rh +0.56"], "dipole_D": 0.38, "symmetry_number": 1}, "CH4": {"spin": "singlet", "reacting_bonds": ["C–H 1.10 Å, order 1.00"], "dipole_D": 0.0, "symmetry_number": 12}}, "reaction_enthalpy_at_298_K_kJ_mol": {"ωB97M-V": -41.6, "PW6B95-D3(BJ)": -50.2, "PBE0-D3(BJ)": -45.6, "r²SCAN-D4": -48.8, "range": "8.6 kJ/mol, 18% of their mean size", "signs": "agree"}, "of_which_zero_point_kJ_mol": 4.9, "reaction_entropy_at_298_K_J_mol_K": 2.5, "ωB97M-V_reaction_free_energy_at_1_bar_kJ_mol": {"100 °C": -42.8, "200 °C": -43.3, "300 °C": -43.8, "400 °C": -44.4}, "paths": [{"whole_spin": "doublet", "tries": 224, "path": "The lowest found. A lower one may exist.", "stages": [{"saddle_between": "the reactants' complex and the products' complex, by descents on the potential, whose saddle is like this one", "imaginary_mode_cm-1": "1704i", "enthalpy_over_the_free_reactants_at_298_K_kJ_mol": {"ωB97M-V": 37.6, "PW6B95-D3(BJ)": 26.7, "PBE0-D3(BJ)": 21.6, "r²SCAN-D4": 20.1, "range": "17.5 kJ/mol, 66% of their mean size", "signs": "agree"}, "of_which_zero_point_kJ_mol": -1.7, "entropy_at_298_K_J_mol_K": -134.3, "parting": ["C–H 1.30 Å, order 0.56"], "forming": ["C–H 1.40 Å, order 0.49"], "charge_on_the_first_reactants_atoms_e": -0.01, "spin_on_them": 0.47, "structure_Å": "Rh 0.00 0.00 0.00; C -3.53 2.13 -1.06; H -4.05 1.31 -1.58; H -3.08 2.78 -1.83; H -4.25 2.71 -0.47; C -2.43 1.54 -0.21; O -1.56 0.89 -0.87; C -2.45 1.75 1.18; H -3.27 2.35 1.58; C -1.51 1.27 2.11; C -1.68 1.59 3.57; H -2.59 2.19 3.77; H -0.80 2.15 3.92; H -1.73 0.65 4.15; O -0.49 0.56 1.85; C 3.08 -2.51 1.55; H 3.35 -1.90 2.43; H 3.82 -2.31 0.77; H 3.10 -3.57 1.82; C 1.72 -2.06 1.06; O 1.66 -0.83 0.75; C 0.67 -3.00 0.98; H 0.91 -4.02 1.29; C -0.65 -2.74 0.59; C -1.66 -3.87 0.62; H -2.50 -3.59 1.27; H -1.22 -4.82 0.97; H -2.06 -4.01 -0.40; O -1.13 -1.63 0.22; C 1.84 -0.95 -3.68; H 2.49 -0.44 -4.40; H 2.56 -1.89 -3.14; H 1.02 -1.52 -4.14; C 1.42 -0.16 -2.50; O 0.53 -0.71 -1.78; C 2.06 1.07 -2.24; H 2.80 1.41 -2.97; C 1.82 1.92 -1.14; C 2.56 3.23 -1.05; H 1.83 4.05 -1.00; H 3.24 3.40 -1.90; H 3.14 3.25 -0.11; O 1.03 1.70 -0.17; C 3.23 -2.87 -2.40; H 3.51 -3.64 -3.13; H 4.07 -2.32 -1.97; H 2.46 -3.17 -1.68"}], "lowest_complexes_found": [{"what": "the reactants' complex", "enthalpy_over_the_free_reactants_at_298_K_kJ_mol": {"ωB97M-V": -8.4, "PW6B95-D3(BJ)": -8.0, "PBE0-D3(BJ)": -9.0, "r²SCAN-D4": -7.3, "range": "1.7 kJ/mol, 21% of their mean size", "signs": "agree"}, "entropy_at_298_K_J_mol_K": -93.3, "parting": ["C–H 1.10 Å, order 0.94"], "forming": ["C–H 2.97 Å, order 0.00"], "charge_on_the_first_reactants_atoms_e": 0.02, "spin_on_them": 0.03}]}], "rates": {"°C": [100, 200, 300, 400], "log10_rate_constant_cm3_per_molecule_and_s": {"ωB97M-V": [-17.8, -16.9, -16.3, -15.8], "PW6B95-D3(BJ)": [-16.4, -15.8, -15.3, -14.9], "PBE0-D3(BJ)": [-15.7, -15.2, -14.8, -14.5], "r²SCAN-D4": [-15.5, -15.1, -14.7, -14.4], "range": [2.3, 1.8, 1.6, 1.4]}, "ωB97M-V_log10_chance_per_collision": [-8.6, -7.8, -7.1, -6.7], "ωB97M-V_limited_at_300_°C_by": "a saddle", "ωB97M-V_tunnelling_factor_at_the_highest_saddle": [8.4, 3.5, 2.3, 1.8]}, "run_times": ["search over shapes, conformers and spins, with the learned potential OrbMol-v2, 2 runs (42 to 43 atoms): 228 to 277 s each on 16 vCPUs (AMD EPYC).", "ωB97X-D3(BJ) relaxations and vibrations, and single points in four functionals, in PySCF, 2 runs (42 to 43 atoms): 12,859 to 18,379 s each on 32 vCPUs (AMD EPYC).", "search over shapes, conformers and spins, with the learned potential OrbMol-v2, 2 runs (4 to 5 atoms): 9 to 13 s each on 4 vCPUs (AMD EPYC, Intel Xeon).", "ωB97X-D3(BJ) relaxations and vibrations, and single points in four functionals, in PySCF, 2 runs (4 to 5 atoms): 15 to 17 s each on 4 vCPUs (AMD EPYC).", "search for a reaction's path, with the learned potential OrbMol-v2 (47 atoms): 3,741 s on 16 vCPUs (AMD EPYC).", "ωB97X-D3(BJ) saddle search and vibrations, and single points in four functionals, in PySCF (47 atoms): 33,881 s on 32 vCPUs (AMD EPYC).", "ωB97X-D3(BJ) relaxation of a complex, its vibrations, and single points in four functionals, in PySCF (47 atoms): 33,078 s on 32 vCPUs (AMD EPYC).", "search for a reaction's path, with the learned potential OrbMol-v2 (47 atoms): 1,443 s on 32 vCPUs (Intel Xeon)."]}